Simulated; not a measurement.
{"series": "Paramagnetic Au on a site of a group-IV crystal, at the charge 0, with S = 3/2", "what_changes": "the host or the site, and with them perhaps the atom that holds the spin", "about": "These values are gathered from the members' own records, and the series may have further members that aren't given here. A pair of members is compared in the methods that have both. The methods disagree on it if two put it in opposite orders, each by more than any stated margin, and it's otherwise too close to tell if one is within that margin. Signs are counted likewise. A percentage is null where the mean size is within the margin. Agreement between methods doesn't show that they're right.", "quantities": [{"quantity": "the isotropic hyperfine coupling of ¹⁹⁷Au, in MHz", "methods_and_checks": ["These are calculated by DFT in VASP, in HSE06, a dielectric-dependent PBE0, r²SCAN and PBEsol, all at HSE06's static structure, with no spin–orbit coupling. Even in the hybrids, a small isotropic part can be off by tens of per cent or more for that reason, as each record's tests on radicals show. Each cell has one k-point. For the same spin density a coupling goes as 1/S. Against measured couplings, HSE06's median error in size was 7% for nuclei other than transition-metal guests' own, which passed our check, and 39% for those, which missed it: d³ and d⁵ ions were too small, and the d⁷ and d⁸ ions of Co, Ni and Cu too large."], "members": [{"member": "Au_C(0) in diamond", "HSE06": -84.7, "DD-PBE0": -74.2, "r²SCAN": -89.1}, {"member": "Au_Si(0) in 3C-SiC", "note": "its own record has a further note", "HSE06": -76.8, "DD-PBE0": -64.3, "r²SCAN": -70.2}, {"member": "Au_Si(0) in 4H-SiC", "note": "on the hexagonal site of Si", "HSE06": -76.0, "DD-PBE0": -63.1, "r²SCAN": -70.5}]}, {"quantity": "the net spin in the space that is nearer to the guest than to any other atom, in electrons", "methods_and_checks": ["These are calculated by DFT in VASP, in HSE06, a dielectric-dependent PBE0, r²SCAN and PBEsol, all at HSE06's static structure, with no spin–orbit coupling. Even in the hybrids, a small isotropic part can be off by tens of per cent or more for that reason, as each record's tests on radicals show. Each cell has one k-point. For the same spin density a coupling goes as 1/S. Against measured couplings, HSE06's median error in size was 7% for nuclei other than transition-metal guests' own, which passed our check, and 39% for those, which missed it: d³ and d⁵ ions were too small, and the d⁷ and d⁸ ions of Co, Ni and Cu too large."], "members": [{"member": "Au_C(0) in diamond", "HSE06": 0.638, "DD-PBE0": 0.639, "r²SCAN": 0.616, "PBEsol": 0.625}, {"member": "Au_Si(0) in 3C-SiC", "note": "its own record has a further note", "HSE06": 0.589, "DD-PBE0": 0.584, "r²SCAN": 0.57, "PBEsol": 0.531}, {"member": "Au_Si(0) in 4H-SiC", "note": "on the hexagonal site of Si", "HSE06": 0.614, "DD-PBE0": 0.614, "r²SCAN": 0.606, "PBEsol": 0.592}], "agreement": {"margin": 0.02, "all methods": {"on_each_member's_sign": {"agree": 3, "disagree": 0}, "on_each_pair's_order": {"agree": 2, "disagree": 0, "too_close_to_tell": 1}}, "DD-PBE0 against HSE06": {"on_each_member's_sign": {"agree": 3, "disagree": 0}, "on_each_pair's_order": {"agree": 3, "disagree": 0}, "mean_difference": -0.00133, "mean_absolute_difference_as_percent_of_the_mean_size": 0.3, "mean_absolute_difference_in_changes_between_members_as_percent_of_their_mean_size": 12.2}, "r²SCAN against HSE06": {"on_each_member's_sign": {"agree": 3, "disagree": 0}, "on_each_pair's_order": {"agree": 2, "disagree": 0, "too_close_to_tell": 1}, "mean_difference": -0.0163, "mean_absolute_difference_as_percent_of_the_mean_size": 2.7, "mean_absolute_difference_in_changes_between_members_as_percent_of_their_mean_size": 28.6}, "PBEsol against HSE06": {"on_each_member's_sign": {"agree": 3, "disagree": 0}, "on_each_pair's_order": {"agree": 3, "disagree": 0}, "mean_difference": -0.031, "mean_absolute_difference_as_percent_of_the_mean_size": 5.1, "mean_absolute_difference_in_changes_between_members_as_percent_of_their_mean_size": 91.8}}}]}